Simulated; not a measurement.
{"formula": "Bi3InMo2O12", "space_group": "C2/c", "property": "band gap", "method": {"name": "HSE06, without phonons or spin–orbit coupling, but for the values that name the coupling", "program": "dft", "known_error": "In our tests on 25 oxides of early transition metals to which it gave 2 to 4 eV, HSE06 missed the measured gap, mostly an edge of absorption, by 0.4 eV on average, and was usually too wide."}, "notes": ["HSE06's band edges were sought on its k-mesh, at points where the ground state's bands lie at or near their edges, and where its own levels pointed to a narrower gap. So a place that symmetry doesn't fix is usually taken from those bands, and is only rough.", "The change that spin–orbit coupling makes to the gap is from HSE06 made self-consistent with it.", "HSE06's band edges weren't searched for again with the coupling, so its gap with that may really be narrower.", "Coordinates of k are in the reciprocal axes of the conventional cell."], "caution": "The crystal's structure or ground state is in some doubt; see the notes after the results.", "structure": {"cell": {"a": 17.058, "b": 11.62, "c": 5.37, "beta": 104.87}, "sites": [["Bi", "4e", 0, 0.1601, 0.25], ["Bi", "8f", 0.1563, 0.3822, 0.4352], ["In", "4e", 0, 0.5937, 0.25], ["Mo", "8f", 0.1683, 0.1276, 0.9274], ["O", "8f", 0.0516, 0.2921, 0.5255], ["O", "8f", 0.0854, 0.477, 0.0869], ["O", "8f", 0.0957, 0.0428, 0.7197], ["O", "8f", 0.1159, 0.2146, 0.118], ["O", "8f", 0.2163, 0.2126, 0.7381], ["O", "8f", 0.2466, 0.045, 0.1326]], "relaxed_in": "r²SCAN", "starting_structure": "a guess, made by putting other elements into another crystal's structure, and relaxing or resizing it with learned potentials"}, "values": {"band_gap_eV": 3.96, "gap_type": "indirect", "valence_top_at": "near k = (1.17, 0, −0.43)", "conduction_bottom_at": "near k = (0.5, 0, −0.45)", "least_direct_gap_eV": 3.99, "least_direct_gap_at": "near k = (0.5, 0, −0.48)", "band_gap_with_spin_orbit_eV": 3.77, "least_direct_gap_with_spin_orbit_eV": 3.8}, "ground_state": {"method": "r²SCAN", "program": "dft", "energy_above_hull_meV_per_atom": 0, "band_gap_eV": 3.18, "band_gap_with_spin_orbit_eV": 3.03, "magnetic_order": "none"}, "notes_on_the_results": {"notes": ["At their nearest, the two edges' k-points lie 0.17 Å⁻¹ apart.", "The remaining notes are on the crystal's structure and ground state.", "The ground state's band edges weren't searched for again with spin–orbit coupling, so its gap with that may be too wide."]}, "run_times": {"this_property": ["HSE06 single point with band energies, 2 runs (36 atoms): 34 s (9 k-points, bands at 3 k-points) and 39 s (12 k-points, bands at 6 k-points) on 16 vCPUs (AMD EPYC).", "HSE06+SOC single point with band energies (36 atoms, 9 k-points, bands at 3 k-points): 2.8 min on 32 vCPUs (AMD EPYC).", "Together these used 1.8 vCPU-hours."]}}